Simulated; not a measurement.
{"material": "P4/mmm FePt(001) on C2/m Ga₂O₃(100)", "family": "metals on semiconductors and insulators", "design": {"substrate": "Ga2O3", "film": "FePt", "fit": 1}, "method": "One abrupt interface between two stoichiometric slabs in vacuum, at 0 K, with the film strained to the substrate. Indices are on the axes of each space group's standard setting. Each crystal was relaxed beforehand in r²SCAN+rVV10 in VASP. The learned potential PET-MAD ranked its faces and endings, and with D3 chose the arrangement, and but for magnetic metals and some other magnets set the film's thinning and inner displacements and each slab's far face, which DFT holds as they are. r²SCAN+rVV10 in our DFT code (PAW, 480 eV, dipole correction) relaxed up to 6 Å on each side of the interface, and the same atoms of each slab alone, for up to three pairs of endings. The values are those of the pair with the highest work of separation less the cost of its two cuts, which is the potential's less what the bare slabs gain in DFT. Band edges are those of the unstrained bulk crystals in HSE06, plus any spin–orbit shift from r²SCAN in VASP, lined up by the atoms' potentials in each slab's middle, and followed to the interface along any field there.", "check_against_measurements": {"summary": "The barriers were compared with published measurements on 249 pairs, whatever face was measured and with a pair's two barriers related by its measured gap, and were 0.45 eV off for electrons and 0.53 for holes (root mean square), with the largest misses on wide gaps. Their differences between two substrates under one metal beat predicting none, though for electrons only narrowly without the gaps of over 5 eV, but those between two metals on one substrate didn't: they were 0.44 eV off against 0.38, though 70% of those measured at 0.2 eV or more had the right sign. The works were compared with those of 62 pairs, mostly from liquid drops on ceramics or glass and then raised by 28% (the median by which the solid metals' calculated surface energies exceed their liquids' measured surface tensions), and were 0.76 J/m² too high on average, most of all on nitrides, SiC and diamond, and their differences were worse than predicting none (1.04 against 0.54 J/m²). The dipole is unchecked. Where two metals' barriers were calculated to differ by 0.65 eV or more, the measured difference was typically a third of that, so a ranking of metals is the calculation's, and may not hold in real contacts. The 25 electron barriers that were calculated at 0.6 eV or less, with 1.5 eV or more for holes, were 0.5 eV too low on average. About a fifth of the library was added after this comparison: most of its magnets, ordered alloys and semimetals, every crystal of over 24 atoms, and those with Pr, Nd or a noble gas. Eleven electron barriers with those metals, seven of them Cr's, were then 0.77 eV off, or 0.43 without Cr on BN, which was 2.2 eV too low. Three more were stopped unfinished.", "properties": {"electron barrier": {"bar": "missed, with an error in a change of substrate of 0.63 eV, against a bar of 0.40 and 1.31 for predicting no change", "least_change_taken_as_resolved": "0.65 eV"}, "hole barrier": {"bar": "missed, with an error in a change of substrate of 0.80 eV, against a bar of 0.40 and 1.71 for predicting no change", "least_change_taken_as_resolved": "0.8 eV"}}, "failed": {"a barrier's change between two metals on one substrate": "an error of 0.44 eV, against a bar of 0.40 and 0.38 for predicting no change", "work of separation": "an error in a change of 1.04 J/m², against a bar of 0.45 and 0.54 for predicting no change"}}, "known_limit": "Against measurements of liquid metals on crystals with a gap, this method's works of separation did worse than predicting no change. They are those of ideal, clean faces, and can be many times the measured ones, above all on diamond, SiC and nitrides. Our DFT code often warns that a k-mesh, which is shifted off Γ, lacks the crystal's symmetry. For 107 bulk crystals with that warning, the HSE06 gaps were within 0.1 eV of VASP's. Its effect on the slabs is untested.", "warnings": ["Nothing tests how far the two crystals would react in time, or whether this interface could be grown. Other faces, endings or oxygen contents can give very different values."], "caution": "Some of these results are doubtful; see the notes after them.", "substrate": {"formula": "Ga2O3", "space_group": "C2/m", "lattice_lengths_A": [12.235, 3.04, 5.807], "face": "(100)", "cells_in_the_ending": 1, "outer_planes_before_relaxing": "GaO₂, Ga at 1.0 Å, O₂ at 2.1 Å", "on_the_relaxed_bare_face": "each element's outermost atom lies at a depth of 0.0 Å for O and 0.3 Å for Ga", "hse06_gap_eV": 4.17, "r2scan_rvv10_gap_without_spin_orbit_coupling_eV": 2.97, "spin_orbit_coupling_included": true, "bare_ionisation_energy_eV": 8.14, "bare_electron_affinity_eV": 3.97}, "film": {"formula": "FePt", "space_group": "P4/mmm", "lattice_lengths_A": [2.727, 2.727, 3.709], "face": "(001)", "cells_in_the_ending": 1, "outer_planes_before_relaxing": "Fe, Pt at 1.9 Å", "on_the_relaxed_bare_face": "each element's outermost atom lies at a depth of 0.0 Å for Fe and 1.9 Å for Pt", "note": "The lattice lengths are the unstrained crystal's, and the bare levels the strained film's.", "bare_work_function_eV": 4.63}, "fit": "5 cells of FePt(001) on 2 of Ga₂O₃(100), with [2-10] along [001], in 35.3 Å² and 120 atoms; the film is strained by −0.3% and −4.8% in the plane and +2.8% along its normal", "values": {"electron_barrier_eV": 0.03, "hole_barrier_eV": 4.13, "work_of_separation_J_per_m2": 1.38, "shortest_distance_across_A": 2.03, "interface_dipole_eV": 0.62}, "standard_errors": {"electron_barrier_eV": 0.2, "hole_barrier_eV": 0.2, "interface_dipole_eV": 0.2}, "definitions": {"electron_barrier_eV": "The substrate's conduction edge less the Fermi level.", "hole_barrier_eV": "The Fermi level less the substrate's valence edge.", "work_of_separation_J_per_m2": "The energy to part the interface into two relaxed slabs, with the film still strained.", "shortest_distance_across_A": "The shortest distance between an atom of the substrate and one of the film.", "interface_dipole_eV": "How far joining raises the film's levels against the substrate's, from where a common vacuum level puts them.", "standard_errors": "Rough allowances for tied endings, a field in a slab, charge in r²SCAN's bands or a semimetal's gap on the k-mesh. They aren't statistical, and leave out the method's own error."}, "search": ["the learned potential PET-MAD, with D3's dispersion, relaxed 32 placings of 2 pairs of endings, and has a work of separation of 2.33 J/m² for this one", "Ga₂O₃ ends, before relaxing and in one cell of its face, in GaO₂, Ga at 1.0 Å, O₂ at 2.1 Å", "FePt ends, before relaxing and in one cell of its face, in Fe, Pt at 1.9 Å", "the potential has no spin, and was given Cr in place of Fe", "in the search, ferromagnetic FePt kept its bulk's structure throughout"], "other_endings": [], "bonding": "shortest distance across 2.03 Å (Fe–O, the film's atom first); contacts within 1.17 times their covalent radii and 0.7 Å of both atoms' shortest: Fe–O 8.5 per nm² at 2.03–2.17 Å, Fe–Ga 11.3 per nm² at 2.47–2.86 Å", "structure": {"cell_A": [[0.0, 5.807, 0.0], [-6.079, 0.0, 0.0], [0.0, 0.0, 50.4]], "symbols": "O O Ga Ga O O Ga Ga O O O O Ga Ga O O Ga Ga O O O O Ga Ga O O Ga Ga O O O O Ga Ga O O Ga Ga O O O O Ga Ga O O Ga Ga O O O O Ga Ga O O Ga Ga O O O O Ga Ga O O Ga Ga O O O O Ga Ga O O Ga Ga O O Pt Fe Pt Fe Pt Fe Pt Fe Pt Fe Pt Fe Pt Fe Pt Fe Pt Fe Pt Fe Pt Fe Pt Fe Pt Fe Pt Fe Pt Fe Pt Fe Pt Fe Pt Fe Pt Fe Pt Fe", "substrate_atoms": 80, "positions_from_the_learned_potential_A": [[-1.52, 1.22, 6.66], [-1.52, 4.52, 6.68], [-3.04, 5.78, 6.94], [-1.52, 2.87, 7.54], [-3.04, 2.85, 8.6], [-3.04, 5.8, 8.83], [-1.52, 5.77, 9.84], [-0.0, 2.96, 10.55], [-1.52, 4.15, 10.68], [-1.52, 1.57, 10.75], [-3.04, 2.75, 12.57], [-0.0, 0.14, 12.66], [-1.52, 1.35, 12.74], [-3.04, 4.34, 13.55], [-1.52, 4.3, 14.59], [-1.52, 1.48, 14.67], [-3.04, 1.44, 15.71], [-1.52, 4.43, 16.52], [-3.04, 5.64, 16.6], [-3.04, 3.03, 16.69], [-1.52, 4.21, 18.51], [-1.52, 1.6, 18.6], [-3.04, 2.81, 18.68], [-1.52, 5.8, 19.49], [-3.04, 5.76, 20.53], [-3.04, 2.94, 20.61], [-1.52, 2.9, 21.65], [-0.0, 0.08, 22.46], [-1.52, 1.29, 22.54], [-1.52, 4.49, 22.63], [-3.04, 5.66, 24.47], [-6.08, 3.08, 24.66], [-1.54, 4.27, 24.58], [-3.03, 1.44, 25.42], [-1.52, 1.37, 26.5], [-1.59, 4.41, 26.54], [-3.05, 4.43, 27.63], [-1.35, 1.36, 28.39], [-3.19, 2.9, 28.66], [-3.07, 5.32, 29.31], [-4.56, 1.22, 6.66], [-4.56, 4.52, 6.68], [-0.0, 5.78, 6.94], [-4.56, 2.87, 7.54], [-0.0, 2.85, 8.6], [-0.0, 5.8, 8.83], [-4.56, 5.77, 9.84], [-3.04, 2.96, 10.55], [-4.56, 4.15, 10.68], [-4.56, 1.57, 10.75], [-6.08, 2.75, 12.57], [-3.04, 0.14, 12.66], [-4.56, 1.35, 12.74], [-6.08, 4.34, 13.55], [-4.56, 4.3, 14.59], [-4.56, 1.48, 14.67], [-6.08, 1.44, 15.71], [-4.56, 4.43, 16.52], [-6.08, 5.64, 16.6], [-6.08, 3.03, 16.69], [-4.56, 4.21, 18.51], [-4.56, 1.6, 18.6], [-6.08, 2.81, 18.68], [-4.56, 5.8, 19.49], [-6.08, 5.76, 20.53], [-6.08, 2.94, 20.61], [-4.56, 2.9, 21.65], [-3.04, 0.08, 22.46], [-4.56, 1.29, 22.54], [-4.56, 4.49, 22.63], [-6.08, 5.66, 24.49], [-3.04, 3.05, 24.57], [-4.55, 4.28, 24.59], [-6.05, 1.44, 25.43], [-4.53, 1.4, 26.52], [-4.53, 4.46, 26.56], [-0.02, 4.32, 27.46], [-4.53, 1.61, 28.44], [-0.01, 2.72, 28.35], [-0.26, 5.55, 28.79], [-3.18, 5.5, 43.74], [-5.0, 0.27, 41.83], [-3.18, 5.5, 39.93], [-5.0, 0.27, 38.02], [-3.18, 5.5, 36.11], [-5.0, 0.27, 34.21], [-3.18, 5.5, 32.3], [-5.0, 0.27, 30.39], [-0.75, 0.85, 43.74], [-2.57, 1.43, 41.83], [-0.75, 0.85, 39.93], [-2.57, 1.43, 38.02], [-0.75, 0.85, 36.11], [-2.57, 1.43, 34.21], [-0.75, 0.85, 32.3], [-2.57, 1.43, 30.39], [-1.96, 3.17, 43.74], [-3.79, 3.75, 41.83], [-1.96, 3.17, 39.93], [-3.79, 3.75, 38.02], [-1.96, 3.17, 36.11], [-3.79, 3.75, 34.21], [-1.96, 3.17, 32.3], [-3.79, 3.75, 30.39], [-5.61, 4.34, 43.74], [-1.35, 4.92, 41.83], [-5.61, 4.34, 39.93], [-1.35, 4.92, 38.02], [-5.61, 4.34, 36.11], [-1.35, 4.92, 34.21], [-5.61, 4.34, 32.3], [-1.35, 4.92, 30.39], [-4.39, 2.01, 43.74], [-0.14, 2.59, 41.83], [-4.39, 2.01, 39.93], [-0.14, 2.59, 38.02], [-4.39, 2.01, 36.11], [-0.14, 2.59, 34.21], [-4.39, 2.01, 32.3], [-0.14, 2.59, 30.39]], "relaxed_positions_A": [[-1.52, 1.22, 6.66], [-1.52, 4.52, 6.68], [-3.04, 5.78, 6.94], [-1.52, 2.87, 7.54], [-3.04, 2.85, 8.6], [-3.04, 5.8, 8.83], [-1.52, 5.77, 9.84], [-0.0, 2.96, 10.55], [-1.52, 4.15, 10.68], [-1.52, 1.57, 10.75], [-3.04, 2.75, 12.57], [0.0, 0.14, 12.66], [-1.52, 1.35, 12.74], [-3.04, 4.34, 13.55], [-1.52, 4.3, 14.59], [-1.52, 1.48, 14.67], [-3.04, 1.44, 15.71], [-1.52, 4.43, 16.52], [-3.04, 5.64, 16.6], [-3.04, 3.03, 16.69], [-1.52, 4.21, 18.51], [-1.52, 1.6, 18.6], [-3.04, 2.81, 18.68], [-1.52, 5.8, 19.49], [-3.04, 5.76, 20.53], [-3.04, 2.94, 20.61], [-1.52, 2.9, 21.65], [0.0, 0.08, 22.46], [-1.52, 1.29, 22.54], [-1.52, 4.49, 22.63], [-3.04, 5.67, 24.45], [-6.08, 3.03, 24.54], [-1.53, 4.24, 24.59], [-3.02, 1.43, 25.47], [-1.5, 1.44, 26.51], [-1.56, 4.4, 26.5], [-3.07, 4.26, 27.52], [-1.37, 1.61, 28.46], [-2.99, 2.67, 28.47], [-3.21, 5.58, 28.77], [-4.56, 1.22, 6.66], [-4.56, 4.52, 6.68], [-0.0, 5.78, 6.94], [-4.56, 2.87, 7.54], [-0.0, 2.85, 8.6], [-0.0, 5.8, 8.83], [-4.56, 5.77, 9.84], [-3.04, 2.96, 10.55], [-4.56, 4.15, 10.68], [-4.56, 1.57, 10.75], [-6.08, 2.75, 12.57], [-3.04, 0.14, 12.66], [-4.56, 1.35, 12.74], [-6.08, 4.34, 13.55], [-4.56, 4.3, 14.59], [-4.56, 1.48, 14.67], [-6.08, 1.44, 15.71], [-4.56, 4.43, 16.52], [-6.08, 5.64, 16.6], [-6.08, 3.03, 16.69], [-4.56, 4.21, 18.51], [-4.56, 1.6, 18.6], [-6.08, 2.81, 18.68], [-4.56, 5.8, 19.49], [-6.08, 5.76, 20.53], [-6.08, 2.94, 20.61], [-4.56, 2.9, 21.65], [-3.04, 0.08, 22.46], [-4.56, 1.29, 22.54], [-4.56, 4.49, 22.63], [-6.07, 5.66, 24.46], [-3.04, 3.02, 24.55], [-4.56, 4.24, 24.59], [-6.05, 1.44, 25.47], [-4.53, 1.39, 26.55], [-4.58, 4.37, 26.5], [-0.03, 4.48, 27.49], [-4.46, 1.34, 28.54], [-0.03, 3.0, 28.58], [-0.06, 6.0, 28.52], [-3.25, 6.5, 44.01], [-5.07, 1.28, 42.1], [-3.25, 6.5, 40.2], [-5.07, 1.28, 38.29], [-3.25, 6.5, 36.38], [-5.08, 1.27, 34.47], [-3.23, 6.5, 32.59], [-5.11, 1.26, 30.92], [-0.82, 1.86, 44.01], [-2.64, 2.44, 42.1], [-0.82, 1.86, 40.2], [-2.64, 2.44, 38.29], [-0.82, 1.86, 36.38], [-2.64, 2.47, 34.48], [-0.83, 1.87, 32.62], [-2.81, 2.41, 30.61], [-2.03, 4.18, 44.01], [-3.86, 4.76, 42.1], [-2.03, 4.18, 40.2], [-3.86, 4.76, 38.29], [-2.03, 4.18, 36.38], [-3.83, 4.76, 34.48], [-2.02, 4.18, 32.36], [-3.86, 4.88, 30.59], [-5.68, 5.34, 44.01], [-1.43, 5.92, 42.1], [-5.68, 5.34, 40.2], [-1.43, 5.92, 38.29], [-5.68, 5.34, 36.38], [-1.43, 5.89, 34.47], [-5.7, 5.3, 32.56], [-1.32, 6.05, 30.67], [-4.47, 3.02, 44.01], [-0.21, 3.6, 42.1], [-4.47, 3.02, 40.2], [-0.21, 3.6, 38.29], [-4.47, 3.02, 36.38], [-0.23, 3.61, 34.49], [-4.44, 3.05, 32.58], [-0.05, 3.47, 30.56]], "largest_force_eV_per_A": 0.121}, "notes_on_the_results": {"warnings": ["The Fermi level has reached r²SCAN's own conduction band, whose carriers hold it back, so the barriers are less sure. The edges are read just behind the relaxed atoms.", "Relaxation hadn't settled in the joined cell (0.12 eV/Å)."]}, "run_times": ["structure search with the learned potential PET-MAD and D3 (120 atoms): 249 s on 16 vCPUs (AMD EPYC).", "r²SCAN+rVV10 potentials and edges of a bulk crystal in our DFT code (10 atoms): 6 s on 16 vCPUs (AMD EPYC).", "HSE06 band edges of a bulk crystal in our DFT code (10 atoms): 10 s on 16 vCPUs (AMD EPYC).", "r²SCAN+rVV10 relaxation of a slab in our DFT code, 5 runs (40 to 120 atoms): 68 to 3,960 s each on 16 vCPUs (AMD EPYC).", "r²SCAN+rVV10 single point of a slab in our DFT code (120 atoms): 401 s on 60 vCPUs (Intel Xeon).", "r²SCAN+rVV10 single point of a slab in our DFT code, 2 runs (40 to 80 atoms): 86 to 95 s each on 16 vCPUs (AMD EPYC)."]}